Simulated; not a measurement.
{"property": "local vibrational modes of a defect", "host": "zinc-blende AlAs", "formula": "AlAs", "defect": "Be on a site of Al paired with O on a site of As", "symbol": "Be_Al–O_As", "charge": "0", "space_group_of_the_host": "F-43m", "series": ["Local modes of Be on a site of Al paired with another defect, in zinc-blende AlAs", "Local modes of Be_Al–O_As in zinc-blende AlAs, by charge", "Local modes of Be_Al–O_As(0) across hosts"], "method": "Every value is calculated by DFT, and not measured, in the plane-wave PAW program VASP 6.6.1, and is in the meta-GGA r²SCAN unless it's under another method's name. The cell has 64 sites, on the lattice of r²SCAN in our DFT code, with a shifted 2×2×2 k-mesh, a cutoff of 500 eV and the PAW files Al, As_GW, Be and O_GW_new. Each run began with a rough one in PBEsol. The form and spin that it starts from were the lowest at this charge in HSE06, in a search of many sites, shapes and spins in our DFT code, on an earlier build, in which this charge is stable for some Fermi levels. That leaves out states whose carrier spreads into the host's bands. Such a search misses a lower form in about 4% of cases. r²SCAN relaxed that start, and moved each light atom (O#1 and Be#2) by ±0.02 Å along three axes. The other force constants began as the perfect supercell's in r²SCAN, with guessed springs for new bonds. Those that a local mode needs were then calculated, by further moves along it, until at least 95% of it lay along calculated moves. That analysis is by our own code. To compare methods, r²SCAN, the screened hybrid HSE06 and the GGAs PBEsol and RPBE were each set to relax the defect in a cell of 64 sites with one k-point, and to move it there along the highest of those modes, up to three (only the highest of a degenerate set), allowing for a small change in their shape. All keep that one lattice. Each method's own would change its values. There is no dispersion term, spin–orbit coupling, temperature or zero-point expansion of the lattice.", "lab_check": "For modes of heavier atoms, r²SCAN passed a check against 45 measured lines in semiconductors, with none in an oxide. It found no mode for one. Its harmonic values of the rest were 2.0% off on average and 9% at worst, and its changes between defects in one host were 8% off, with the right sign in 269 of the 270 that were over 3%. HSE06 was about 2% off, and PBEsol and RPBE 3 to 4% too low. Over both H and heavier atoms, 45 isotope shifts were 4.6% off. Most of the measured lines were read in abstracts, reviews and tables, and no mode in a gap of the host's bands was among them.", "known_error": "No larger cell was tried in this host. In silicon, a cell of this size with this k-mesh mostly gave wavenumbers up to 3% lower than one of 216 sites, and another structure for H beside Pt or Ag. Harder PAW files at 950 eV changed 115 defects' modes by 0.5% on average and 7% at most. Moving every atom changed three defects' by at most 0.2%. A mode near a band's edge can count as local in one cell and not in another, and one can be missed if it's weakly localised, above all in a gap, or if it lies mostly on a displaced neighbour. Under 1,000 cm⁻¹ HSE06's values, which come from its forces, are now and then rough. ", "definitions": "A local mode here lies outside the perfect crystal's phonon bands (over 1% above their top, or in a gap and 2.5% clear of them), and has at least 30% of its kinetic energy on the light atoms and their neighbours. The defect's other atoms may have modes of their own, which are given apart, and only where they were calculated and lie over 2% above the bands. The point group is that of the atoms within about 3 Å of the defect, to 0.05 Å. Modes that it makes degenerate are given as one, at their mean, since the cell's shape and its k-points can split them, and can lower the point group too. Wavenumbers are harmonic unless they're called anharmonic, and are for each element's commonest isotope. Whether a mode shows in infrared absorption or Raman scattering isn't calculated. A light atom's force constants and own wavenumbers are with every other atom held, along its three principal axes, and aren't lines of a spectrum. Its quartiles are those of the wavenumbers among which its kinetic energy along that axis is shared once all atoms move. Inside the host's bands these are rough, since they rest mostly on the perfect crystal's force constants, and are no sharp lines. A small v is a vacancy.", "structure_in_r²SCAN": {"shape": "One O lies 0.62 Å from a 4-fold site of As, with 3 Al at 1.93 Å. One Be lies 0.62 Å from a 4-fold site of Al, with 3 As at 2.22 Å. Those two atoms are 3.70 Å apart.", "point_group": "C3v", "atoms_Å": {"O#1": "0.000 0.000 0.000", "Be#2": "2.135 2.134 -2.135", "Al#3": "-0.920 1.424 0.921", "Al#4": "1.424 -0.920 0.920", "Al#5": "-0.920 -0.920 -1.425", "As#6": "3.156 0.453 -3.156", "As#7": "3.156 3.156 -0.454", "As#8": "0.454 3.156 -3.156", "Al#9": "-3.865 -1.051 -4.545", "As#10": "0.348 3.074 2.365", "Al#11": "-3.864 4.545 1.051", "As#12": "-2.365 3.074 -0.348", "As#13": "0.313 -2.474 2.474", "As#14": "3.074 0.348 2.365", "As#15": "-2.474 -2.474 -0.313"}, "largest_force_left_eV/Å": 0.006}, "electrons_in_r²SCAN": {"net_spin_μB": 0, "least_gap_within_one_spin_at_the_k_point_eV": 1.95, "energies_of_other_net_spins_above_it_unrelaxed_with_64_sites_and_one_k_point_eV": {"2 μB": 2.04}}, "top_of_the_host's_phonon_bands_in_r²SCAN": "404 cm⁻¹, from the force constants of a perfect cell of 216 sites. Those lack the long-range field of the longest longitudinal optical waves, which may lie higher, or in a gap. Without that field a gap among the optical bands can also close, and a mode in it then isn't listed.", "local_modes": [{"r²SCAN_wavenumber_cm⁻¹": 555, "degeneracy": 2, "split_in_this_cell_into_cm⁻¹": [555, 555], "lies": "38% above the host's phonon bands", "shares_of_its_kinetic_energy": {"Be#2": 0.92, "As#6": 0.02, "As#7": 0.02, "As#8": 0.02}, "by_method_with_64_sites_and_one_k_point_cm⁻¹": {"r²SCAN": 562, "HSE06": 572, "PBEsol": 570, "RPBE": 578}, "methods'_range_as_%_of_their_mean": 2.8}, {"r²SCAN_wavenumber_cm⁻¹": 465, "degeneracy": 2, "split_in_this_cell_into_cm⁻¹": [465, 464], "lies": "15% above the host's phonon bands", "shares_of_its_kinetic_energy": {"O#1": 0.74, "Al#3": 0.07, "Al#4": 0.07, "Al#5": 0.06}, "isotopes_in_r²SCAN": [{"change": "¹⁸O in place of ¹⁶O at O#1", "wavenumber_cm⁻¹": 446, "shift_cm⁻¹": -19.0}], "by_method_with_64_sites_and_one_k_point_cm⁻¹": {"r²SCAN": 466, "HSE06": 472, "PBEsol": 468, "RPBE": 460}, "methods'_range_as_%_of_their_mean": 2.5}, {"r²SCAN_wavenumber_cm⁻¹": 415, "degeneracy": 1, "lies": "3% above the host's phonon bands, but so near them that the longest longitudinal optical waves, which the cell lacks, may reach it", "shares_of_its_kinetic_energy": {"Al#4": 0.21, "Al#3": 0.2, "Al#5": 0.2, "O#1": 0.18}, "moves_for_a_longest_of_1": {"O#1": "0.59 0.57 -0.57", "Be#2": "0.22 0.22 -0.21", "Al#3": "-0.55 0.27 0.55", "Al#4": "0.26 -0.55 0.56", "Al#5": "-0.54 -0.55 -0.28", "Al#9": "0.02 -0.15 -0.05", "As#10": "0.02 -0.03 -0.04", "Al#11": "0.02 0.05 0.16", "As#12": "0.04 -0.03 -0.02", "As#13": "0.05 0.05 -0.05", "As#14": "-0.03 0.02 -0.04", "As#15": "0.05 0.05 -0.04"}, "changes_of_bonds_with_those_moves": {"O#1–Al#4": 0.83, "O#1–Al#3": 0.85, "O#1–Al#5": 0.86}, "isotopes_in_r²SCAN": [{"change": "¹⁸O in place of ¹⁶O at O#1", "wavenumber_cm⁻¹": 411, "shift_cm⁻¹": -3.6}], "by_method_with_64_sites_and_one_k_point_cm⁻¹": {"r²SCAN": 415, "HSE06": 417, "PBEsol": 408, "RPBE": 409}, "methods'_range_as_%_of_their_mean": 2.1}, {"r²SCAN_wavenumber_cm⁻¹": 311, "degeneracy": 2, "split_in_this_cell_into_cm⁻¹": [311, 311], "lies": "in the gap between the host's phonon bands, from 217 to 329 cm⁻¹", "motion": "It's mostly a motion of other atoms, with under a tenth of its kinetic energy on O#1 and Be#2.", "shares_of_its_kinetic_energy": {"Al#5": 0.15, "Al#3": 0.15, "Al#4": 0.13, "Al#11": 0.05, "Al#9": 0.04}}, {"r²SCAN_wavenumber_cm⁻¹": 297, "degeneracy": 1, "lies": "in the gap between the host's phonon bands, from 217 to 329 cm⁻¹", "shares_of_its_kinetic_energy": {"Be#2": 0.73}, "moves_for_a_longest_of_1": {"Be#2": "-0.58 -0.58 0.58", "Al#3": "-0.04 -0.01 0.04", "Al#4": "-0.01 -0.04 0.03", "Al#5": "-0.04 -0.04 0.01"}, "changes_of_bonds_with_those_moves": {"Be#2–As#6": 0.13, "Be#2–As#7": 0.13, "Be#2–As#8": 0.13}, "direction_of_Be#2's_move": "0° from a ⟨111⟩ direction"}, {"r²SCAN_wavenumber_cm⁻¹": 270, "degeneracy": 1, "lies": "in the gap between the host's phonon bands, from 217 to 329 cm⁻¹", "shares_of_its_kinetic_energy": {"O#1": 0.54, "As#13": 0.06, "As#15": 0.06, "Al#5": 0.06, "Al#3": 0.06, "Al#4": 0.06, "Be#2": 0.02}, "moves_for_a_longest_of_1": {"O#1": "0.57 0.58 -0.58", "Be#2": "-0.15 -0.15 0.15", "Al#3": "0.16 0.10 -0.17", "Al#4": "0.08 0.17 -0.16", "Al#5": "0.16 0.17 -0.09", "As#13": "-0.06 -0.10 0.10", "As#15": "-0.10 -0.10 0.06"}, "direction_of_O#1's_move": "1° from a ⟨111⟩ direction", "isotopes_in_r²SCAN": [{"change": "¹⁸O in place of ¹⁶O at O#1", "wavenumber_cm⁻¹": 261, "shift_cm⁻¹": -8.8}]}, {"r²SCAN_wavenumber_cm⁻¹": 246, "degeneracy": 2, "split_in_this_cell_into_cm⁻¹": [246, 245], "lies": "in the gap between the host's phonon bands, from 217 to 329 cm⁻¹", "shares_of_its_kinetic_energy": {"Al#4": 0.15, "Al#5": 0.15, "Al#3": 0.15, "O#1": 0.13, "As#12": 0.05, "As#14": 0.05, "As#10": 0.04}, "isotopes_in_r²SCAN": [{"change": "¹⁸O in place of ¹⁶O at O#1", "wavenumber_cm⁻¹": 244, "shift_cm⁻¹": -2.0}]}], "light_atoms_in_r²SCAN": [{"atom": "O#1", "neighbours_Å": {"Al#4": 1.929, "Al#3": 1.93, "Al#5": 1.93}, "principal_axes": [{"axis": "0.82 -0.44 0.38", "force_constant_eV/Å²": 10.4, "own_wavenumber_cm⁻¹": 421, "quartiles_cm⁻¹": [390, 460, 460]}, {"axis": "0.04 0.69 0.73", "force_constant_eV/Å²": 10.4, "own_wavenumber_cm⁻¹": 421, "quartiles_cm⁻¹": [390, 460, 460]}, {"axis": "0.58 0.58 -0.58", "force_constant_eV/Å²": 5.79, "own_wavenumber_cm⁻¹": 314, "quartiles_cm⁻¹": [270, 270, 380]}]}, {"atom": "Be#2", "neighbours_Å": {"As#6": 2.216, "As#7": 2.216, "As#8": 2.216}, "principal_axes": [{"axis": "0.34 -0.81 -0.47", "force_constant_eV/Å²": 9.51, "own_wavenumber_cm⁻¹": 536, "quartiles_cm⁻¹": [560, 560, 560]}, {"axis": "0.74 -0.08 0.67", "force_constant_eV/Å²": 9.49, "own_wavenumber_cm⁻¹": 535, "quartiles_cm⁻¹": [550, 550, 550]}, {"axis": "-0.58 -0.58 0.58", "force_constant_eV/Å²": 3.03, "own_wavenumber_cm⁻¹": 303, "quartiles_cm⁻¹": [300, 300, 300]}]}], "bonds_by_method_with_64_sites_and_one_k_point_Å": {"mean from O#1 to Al#4, Al#3 and Al#5": {"r²SCAN": 1.93, "HSE06": 1.927, "PBEsol": 1.925, "RPBE": 1.937}, "mean from Be#2 to As#6, As#7 and As#8": {"r²SCAN": 2.216, "HSE06": 2.213, "PBEsol": 2.207, "RPBE": 2.206}}, "host_crystal": {"primitive_cell_Å": ["2.8394 -2.8394 0.0000", "-2.8394 0.0000 -2.8393", "2.8394 2.8394 0.0000"], "supercell_matrices": {"64 sites": [[-2, -4, -2], [-2, 0, 2], [-2, 0, -2]]}}, "run_times": ["r²SCAN relaxation, force constants and local modes, in VASP, in the small cell, on a 2×2×2 k-mesh (64 atoms): 7,057 s on 32 vCPUs (AMD EPYC).", "r²SCAN relaxation and displacements, in VASP, in the small cell (64 atoms): 661 s on 16 vCPUs (AMD EPYC).", "HSE06 relaxation and displacements, in VASP, in the small cell (64 atoms): 642 s on 32 vCPUs (AMD EPYC).", "PBEsol relaxation and displacements, in VASP, in the small cell (64 atoms): 151 s on 16 vCPUs (Intel Xeon).", "RPBE relaxation and displacements, in VASP, in the small cell (64 atoms): 148 s on 16 vCPUs (AMD EPYC).", "r²SCAN single point at another spin, in VASP, in the small cell (64 atoms): 125 s on 16 vCPUs (AMD EPYC)."]}